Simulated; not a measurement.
{"property": "local vibrational modes of a defect", "host": "wurtzite BeO", "formula": "BeO", "defect": "B on a site of Be paired with F on a site of O", "symbol": "B_Be–F_O", "charge": "0", "space_group_of_the_host": "P6_3mc", "series": ["Local modes of B on a site of Be paired with another defect, in wurtzite BeO", "Local modes of B_Be–F_O in wurtzite BeO, by charge", "Local modes of B_Be–F_O(0) across hosts"], "method": "Every value is calculated by DFT, and not measured, in the plane-wave PAW program VASP 6.6.1, and is in the meta-GGA r²SCAN unless it's under another method's name. The cell has 104 sites, on the lattice of r²SCAN in our DFT code, with one mean-value k-point, a cutoff of 500 eV and the PAW files B_GW, Be, F_GW_new and O_GW_new. Each run began with a rough one in PBEsol. The form and spin that it starts from were the lowest at this charge in HSE06, in a search of many sites, shapes and spins in our DFT code, on an earlier build, in which this charge is stable for some Fermi levels. That leaves out states whose carrier spreads into the host's bands. Such a search misses a lower form in about 4% of cases. r²SCAN relaxed that start, and moved each light atom (B#1 and F#2) by ±0.02 Å along three axes. The other force constants began as the perfect supercell's in r²SCAN, with guessed springs for new bonds. Those that a local mode needs were then calculated, by further moves along it, until at least 95% of it lay along calculated moves. That analysis is by our own code. To compare methods, the screened hybrid HSE06 and the GGAs PBEsol and RPBE were each set to relax the defect in that cell, and to move it there along the highest of those modes, up to three (only the highest of a degenerate set), allowing for a small change in their shape. All keep that one lattice. Each method's own would change its values. There is no dispersion term, spin–orbit coupling, temperature or zero-point expansion of the lattice.", "lab_check": "For modes of heavier atoms, r²SCAN passed a check against 45 measured lines in semiconductors, with none in an oxide. It found no mode for one. Its harmonic values of the rest were 2.0% off on average and 9% at worst, and its changes between defects in one host were 8% off, with the right sign in 269 of the 270 that were over 3%. HSE06 was about 2% off, and PBEsol and RPBE 3 to 4% too low. Over both H and heavier atoms, 45 isotope shifts were 4.6% off. Most of the measured lines were read in abstracts, reviews and tables, and no mode in a gap of the host's bands was among them.", "known_error": "In 95 defects in oxides, nitrides and other crystals with wide gaps, a cell of about twice this size changed local modes by 0.5% on average and 2.6% at most, but for one that relaxed otherwise. A 2×2×2 k-mesh changed those of about 120 defects by 0.2% on average and 3% at most. Harder PAW files at 950 eV changed 115 defects' modes by 0.5% on average and 7% at most. Moving every atom changed three defects' by at most 0.2%. A mode near a band's edge can count as local in one cell and not in another, and one can be missed if it's weakly localised, above all in a gap, or if it lies mostly on a displaced neighbour. Under 1,000 cm⁻¹ HSE06's values, which come from its forces, are now and then rough. ", "definitions": "A local mode here lies outside the perfect crystal's phonon bands (over 1% above their top, or in a gap and 2.5% clear of them), and has at least 30% of its kinetic energy on the light atoms and their neighbours. The defect's other atoms may have modes of their own, which are given apart, and only where they were calculated and lie over 2% above the bands. The point group is that of the atoms within about 3 Å of the defect, to 0.05 Å. Modes that it makes degenerate are given as one, at their mean, since the cell's shape and its k-points can split them, and can lower the point group too. Wavenumbers are harmonic unless they're called anharmonic, and are for each element's commonest isotope. Whether a mode shows in infrared absorption or Raman scattering isn't calculated. A light atom's force constants and own wavenumbers are with every other atom held, along its three principal axes, and aren't lines of a spectrum. Its quartiles are those of the wavenumbers among which its kinetic energy along that axis is shared once all atoms move. Inside the host's bands these are rough, since they rest mostly on the perfect crystal's force constants, and are no sharp lines. A small v is a vacancy.", "notes": ["RPBE has no values, as by our test it relaxed to another structure, or put the unpaired electrons elsewhere."], "structure_in_r²SCAN": {"shape": "One B lies 0.81 Å from a 4-fold site of Be, with 3 O at 1.46 to 1.60 Å and 2 Be at 1.87 to 1.95 Å. One F lies on a 4-fold site of O, with 3 Be at 1.67 to 1.72 Å. Those two atoms are 2.68 Å apart. Of the host's other atoms, these have drawn together: Be–Be from 2.69 to 2.17 Å. Of the host's other atoms, these have drawn apart: O–Be from 1.64 to 2.22 Å.", "point_group": "C1", "atoms_Å": {"B#1": "0.000 0.000 0.000", "F#2": "-0.171 -2.562 -0.755", "O#3": "1.151 -0.443 -0.786", "O#4": "-1.406 -0.121 -0.708", "O#5": "-0.115 -0.723 1.427", "Be#6": "-1.574 -3.215 -0.128", "Be#7": "1.298 -3.155 -0.137", "Be#8": "-0.141 -2.359 -2.462", "Be#9": "0.933 1.620 0.015", "Be#10": "-1.235 1.501 -0.079"}, "largest_force_left_eV/Å": 0.006}, "electrons_in_r²SCAN": {"net_spin_μB": 0, "least_gap_within_one_spin_at_the_k_point_eV": 4.83, "energies_of_other_net_spins_above_it_unrelaxed_eV": {"2 μB": 4.57}}, "top_of_the_host's_phonon_bands_in_r²SCAN": "1090 cm⁻¹, from the force constants of a perfect cell of 224 sites. Those lack the long-range field of the longest longitudinal optical waves, which may lie higher, or in a gap. Without that field a gap among the optical bands can also close, and a mode in it then isn't listed.", "local_modes": [{"r²SCAN_wavenumber_cm⁻¹": 1110, "degeneracy": 1, "lies": "2% above the host's phonon bands, but so near them that the longest longitudinal optical waves, which the cell lacks, may reach it", "shares_of_its_kinetic_energy": {"B#1": 0.47, "O#3": 0.22, "Be#10": 0.04, "Be#9": 0.04, "O#5": 0.02}, "moves_for_a_longest_of_1": {"B#1": "-0.35 0.87 0.35", "O#3": "0.40 -0.30 -0.28", "O#4": "-0.10 -0.07 -0.09", "O#5": "0.03 -0.16 0.07", "Be#6": "-0.03 0.06 0.02", "Be#7": "-0.06 -0.02 0.03", "Be#8": "-0.06 0.03 -0.01", "Be#9": "-0.19 -0.26 0.07", "Be#10": "0.16 -0.30 0.04"}, "changes_of_bonds_with_those_moves": {"B#1–O#3": 1.28, "B#1–O#5": 0.18, "B#1–Be#9": -0.89, "B#1–Be#10": -1.21}, "direction_of_B#1's_move": "69° from the c axis", "isotopes_in_r²SCAN": [{"change": "¹⁰B in place of ¹¹B at B#1", "wavenumber_cm⁻¹": 1138, "shift_cm⁻¹": 27.4}, {"change": "¹⁸O in place of ¹⁶O at O#3", "no_value": "It then mixes with other modes, or no longer counts as local."}], "by_method_cm⁻¹": {"r²SCAN": 1110, "HSE06": 1116, "PBEsol": 1078}, "methods'_range_as_%_of_their_mean": 3.5}], "light_atoms_in_r²SCAN": [{"atom": "B#1", "neighbours_Å": {"O#3": 1.463, "O#4": 1.579, "O#5": 1.603, "Be#9": 1.87, "Be#10": 1.946}, "principal_axes": [{"axis": "0.24 -0.92 -0.31", "force_constant_eV/Å²": 34.9, "own_wavenumber_cm⁻¹": 928, "quartiles_cm⁻¹": [690, 1020, 1110]}, {"axis": "0.87 0.34 -0.35", "force_constant_eV/Å²": 22.3, "own_wavenumber_cm⁻¹": 742, "quartiles_cm⁻¹": [430, 670, 960]}, {"axis": "0.42 -0.19 0.89", "force_constant_eV/Å²": 18.0, "own_wavenumber_cm⁻¹": 666, "quartiles_cm⁻¹": [490, 630, 820]}]}, {"atom": "F#2", "neighbours_Å": {"Be#6": 1.67, "Be#7": 1.702, "Be#8": 1.719}, "principal_axes": [{"axis": "-0.88 -0.40 0.25", "force_constant_eV/Å²": 12.8, "own_wavenumber_cm⁻¹": 429, "quartiles_cm⁻¹": [340, 410, 480]}, {"axis": "-0.46 0.58 -0.67", "force_constant_eV/Å²": 11.0, "own_wavenumber_cm⁻¹": 396, "quartiles_cm⁻¹": [300, 370, 420]}, {"axis": "-0.12 0.71 0.69", "force_constant_eV/Å²": 9.47, "own_wavenumber_cm⁻¹": 368, "quartiles_cm⁻¹": [280, 350, 380]}]}], "bonds_by_method_Å": {"B#1–O#3": {"r²SCAN": 1.463, "HSE06": 1.468, "PBEsol": 1.474}, "mean from F#2 to Be#6, Be#7 and Be#8": {"r²SCAN": 1.697, "HSE06": 1.696, "PBEsol": 1.694}}, "host_crystal": {"primitive_cell_Å": ["2.6907 0.0000 0.0000", "-1.3454 2.3303 0.0000", "0.0000 0.0000 4.3706"], "supercell_matrices": {"104 sites": [[-1, -4, 0], [-3, 1, 0], [-1, -2, -2]]}}, "run_times": ["r²SCAN relaxation, force constants and local modes, in VASP, in the small cell (104 atoms): 2,620 s on 16 vCPUs (Intel Xeon).", "HSE06 relaxation and displacements, in VASP, in the small cell (104 atoms): 2,909 s on 16 vCPUs (AMD EPYC).", "PBEsol relaxation and displacements, in VASP, in the small cell (104 atoms): 333 s on 16 vCPUs (AMD EPYC).", "RPBE relaxation and displacements, in VASP, in the small cell (104 atoms): 808 s on 16 vCPUs (AMD EPYC).", "r²SCAN single point at another spin, in VASP, in the small cell (104 atoms): 144 s on 16 vCPUs (AMD EPYC)."]}